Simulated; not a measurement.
{"series": "Adsorption of SiH4 on the Cl-ended (100) faces of Si and Ge, beyond DFT", "what_changes": "the share of Ge", "about": "These values are gathered from the members' own records, and the series may have further members that aren't given here. A pair of members is compared in the methods that have both. The methods disagree on it if two put it in opposite orders, each by more than any stated margin, and it's otherwise too close to tell if one is within that margin. Signs are counted likewise. A percentage is null where the mean size is within the margin. Agreement between methods doesn't show that they're right.", "quantities": [{"quantity": "adsorption energy, in eV", "methods_and_checks": ["Plane-wave PAW DFT, with one adsorbate in a periodic slab's cell. A learned potential proposed the poses, r²SCAN+rVV10 relaxed the best, and the other functionals took its lowest structure, which they relaxed again on metals and left as it was elsewhere, so another form may be lower in them. Each value is for the lowest structure found in which the adsorbate stays whole, counted from the clean slab and the free adsorbate, and is negative for binding. A member that reacted in every start, or in effect in its lowest structure, is missing. Reactions weren't searched for and no barrier was calculated, so a member with no remark on a lower product may be only metastable too. Members can also differ in their cell, as each one's coverage shows, and unlike surfaces in their slab's thickness and in how fully they're ended. The methods beyond DFT are single points on r²SCAN+rVV10's structures. The RPA takes the whole slab and PBEsol's orbitals, and rSE adds renormalised single excitations. A CCSD(T)-corrected value is RPA+rSE's on the slab, or failing that r²SCAN+rVV10's, plus CCSD(T)'s difference from it on a capped cluster."], "members": [{"member": "Si(100)-(2×1), with one Cl on each dimer atom", "note": "0.8 per nm²; no bond to the surface; in r²SCAN+rVV10 its class is unchecked against measurements; in CCSD(T) its class is unchecked against measurements", "CCSD(T)-corrected": -0.15, "RPA+rSE": -0.14, "RPA": -0.11, "r²SCAN+rVV10": -0.13, "rev-vdW-DF2": -0.13, "RPBE-D3": -0.14, "HSE06-D3": -0.18, "ωB97M-V": -0.16}, {"member": "Si₀.₅Ge₀.₅(100)-(2×1), with one Cl on each dimer atom", "note": "0.8 per nm²; no bond to the surface; in r²SCAN+rVV10 its class is unchecked against measurements; in RPA+rSE its class is unchecked against measurements", "RPA+rSE": -0.14, "RPA": -0.11, "r²SCAN+rVV10": -0.14, "rev-vdW-DF2": -0.13, "RPBE-D3": -0.13, "HSE06-D3": -0.18, "ωB97M-V": -0.16}, {"member": "Ge(100)-(2×1), with one Cl on each dimer atom", "note": "0.8 per nm²; no bond to the surface; in r²SCAN+rVV10 its class is unchecked against measurements; in RPA+rSE its class is unchecked against measurements", "RPA+rSE": -0.15, "RPA": -0.11, "r²SCAN+rVV10": -0.13, "rev-vdW-DF2": -0.12, "RPBE-D3": -0.13, "HSE06-D3": -0.18, "ωB97M-V": -0.15}], "agreement": {"margin": 0.05, "all methods": {"on_each_member's_sign": {"agree": 3, "disagree": 0}, "on_each_pair's_order": {"agree": 0, "disagree": 0, "too_close_to_tell": 3}}, "RPA against RPA+rSE": {"on_each_member's_sign": {"agree": 3, "disagree": 0}, "on_each_pair's_order": {"agree": 0, "disagree": 0, "too_close_to_tell": 3}, "mean_difference": 0.0333, "mean_absolute_difference_as_percent_of_the_mean_size": 23.3, "mean_absolute_difference_in_changes_between_members_as_percent_of_their_mean_size": null}, "r²SCAN+rVV10 against RPA+rSE": {"on_each_member's_sign": {"agree": 3, "disagree": 0}, "on_each_pair's_order": {"agree": 0, "disagree": 0, "too_close_to_tell": 3}, "mean_difference": 0.01, "mean_absolute_difference_as_percent_of_the_mean_size": 7.0, "mean_absolute_difference_in_changes_between_members_as_percent_of_their_mean_size": null}, "rev-vdW-DF2 against RPA+rSE": {"on_each_member's_sign": {"agree": 3, "disagree": 0}, "on_each_pair's_order": {"agree": 0, "disagree": 0, "too_close_to_tell": 3}, "mean_difference": 0.0167, "mean_absolute_difference_as_percent_of_the_mean_size": 11.6, "mean_absolute_difference_in_changes_between_members_as_percent_of_their_mean_size": null}, "RPBE-D3 against RPA+rSE": {"on_each_member's_sign": {"agree": 3, "disagree": 0}, "on_each_pair's_order": {"agree": 0, "disagree": 0, "too_close_to_tell": 3}, "mean_difference": 0.01, "mean_absolute_difference_as_percent_of_the_mean_size": 7.0, "mean_absolute_difference_in_changes_between_members_as_percent_of_their_mean_size": null}, "HSE06-D3 against RPA+rSE": {"on_each_member's_sign": {"agree": 3, "disagree": 0}, "on_each_pair's_order": {"agree": 0, "disagree": 0, "too_close_to_tell": 3}, "mean_difference": -0.0367, "mean_absolute_difference_as_percent_of_the_mean_size": 25.6, "mean_absolute_difference_in_changes_between_members_as_percent_of_their_mean_size": null}, "ωB97M-V against RPA+rSE": {"on_each_member's_sign": {"agree": 3, "disagree": 0}, "on_each_pair's_order": {"agree": 0, "disagree": 0, "too_close_to_tell": 3}, "mean_difference": -0.0133, "mean_absolute_difference_as_percent_of_the_mean_size": 9.3, "mean_absolute_difference_in_changes_between_members_as_percent_of_their_mean_size": null}}}]}